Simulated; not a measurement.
{"series": "Pairs of Ge on a site of Al with a defect on a site of Al in α-Al2O3, at the charge -2", "what_changes": "the partner", "about": "These values are gathered from the members' own records, and the series may have further members that aren't given here. A pair of members is compared in the methods that have both. The methods disagree on it if two put it in opposite orders, each by more than any stated margin, and it's otherwise too close to tell if one is within that margin. Signs are counted likewise. A percentage is null where the mean size is within the margin. Agreement between methods doesn't show that they're right.", "quantities": [{"quantity": "the relaxation volume with the Fermi level tied to the valence band's edge, in Å³", "methods_and_checks": ["Plane-wave PAW DFT, from supercells' stresses, with each method on its own lattice. Against measurements, and as a share of their mean size, HSE06 missed the volumes of 12 dopants in Si, Ge, GaAs and diamond by 20% on average, the pressure shifts of 16 levels in Si, Ge, GaAs and InP by 19%, and the traceless dipoles of 6 defects in Si and diamond by 26%, with every clear sign right. Most of those levels' shifts are largely the band's own. No other host was checked, and so no oxide or nitride."], "members": [{"member": "Ge on a site of Al", "note": "In the search this pair lay above its separated parts at every Fermi level, so it isn't bound, and would last only while they can't move.", "HSE06": 24.9, "DD-r²SCAN": 24.4, "r²SCAN": 24.8}, {"member": "Hf on a site of Al", "HSE06": 28.6, "DD-r²SCAN": 28.0, "r²SCAN": 28.4}, {"member": "Mg on a site of Al", "note": "In the search this pair lay above its separated parts at every Fermi level, so it isn't bound, and would last only while they can't move.", "HSE06": 17.5, "DD-r²SCAN": 17.0, "r²SCAN": 17.3, "HSEsol": 16.7}, {"member": "Si on a site of Al", "HSE06": 24.0, "DD-r²SCAN": 23.3, "r²SCAN": 23.8}, {"member": "Zn on a site of Al", "note": "In the search this pair lay above its separated parts at every Fermi level, so it isn't bound, and would last only while they can't move.", "HSE06": 18.6, "DD-r²SCAN": 18.1, "r²SCAN": 18.3}, {"member": "Zr on a site of Al", "HSE06": 28.8, "DD-r²SCAN": 28.2, "r²SCAN": 28.9}, {"member": "a vacancy of Al", "HSE06": 5.1, "DD-r²SCAN": 4.6, "r²SCAN": 4.8}], "agreement": {"margin": 0.7, "all methods": {"on_each_member's_sign": {"agree": 7, "disagree": 0}, "on_each_pair's_order": {"agree": 20, "disagree": 0, "too_close_to_tell": 1}}, "DD-r²SCAN against HSE06": {"on_each_member's_sign": {"agree": 7, "disagree": 0}, "on_each_pair's_order": {"agree": 20, "disagree": 0, "too_close_to_tell": 1}, "mean_difference": -0.557, "mean_absolute_difference_as_percent_of_the_mean_size": 2.6, "mean_absolute_difference_in_changes_between_members_as_percent_of_their_mean_size": 0.9}, "r²SCAN against HSE06": {"on_each_member's_sign": {"agree": 7, "disagree": 0}, "on_each_pair's_order": {"agree": 20, "disagree": 0, "too_close_to_tell": 1}, "mean_difference": -0.171, "mean_absolute_difference_as_percent_of_the_mean_size": 0.9, "mean_absolute_difference_in_changes_between_members_as_percent_of_their_mean_size": 1.6}}}]}